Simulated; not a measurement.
{"formula": "LaAg", "space_group": "Cmcm", "property": "orbital make-up of the electronic states", "method": {"name": "r²SCAN, with Löwdin's projections of the states", "program": "our DFT code", "known_error": "In our tests on 61 crystals, our DFT code and VASP agreed within 0.05 eV on a centre and 1 point on a share nine times in ten, but another choice of orbitals often changes a share by 10 to 60% of itself, and typically moves a centre by 0.1 eV, or by 0.3 for an early metal's d and 0.7 for a metal's p."}, "notes": ["Our DFT code projects the states on free atoms' orbitals, made orthogonal by Löwdin's method, and our own script averages over energy, so counts and shares are approximate.", "A shell's centre is the mean energy of the middle 80% of its filled states, over all its element's atoms, and its marks are the means around their 10% and 90% points. Its count includes its share of the bonds, so a formally empty shell has one too.", "Energies are from the Fermi level, and states are counted down to −12 eV, or −17 for La 5d. A shell may have gaps between its marks, so its centre is a mean and needn't be a level. Weight in a distant band can pull a mark far out, and the centre too.", "Densities of states are of both spins, and are converged to about 5%, except beside narrow peaks and in dips. Those at the Fermi level are averaged over about 0.1 eV, so beside a steep edge they take in its tail.", "The rest of the states lies in shells that aren't named, such as most elements' outer s, or in no orbital, as between the atoms. Most metals' empty p shells aren't projected on, so their neighbours' counts and shares take in part of that weight.", "The d shell of La is wide enough to take in part of the neighbours' states, so its weight in the filled states and at the Fermi level can be too high.", "The f shell of La is empty in the free atom, so its count is mixed in from other states, and its weight in the filled states and at the Fermi level depends much on the projection."], "caution": "The crystal's structure or ground state is in some doubt; see the notes after the results.", "structure": {"cell": {"a": 4.071, "b": 11.531, "c": 4.897}, "sites": [["La", "4c", 0, 0.1423, 0.25], ["Ag", "4c", 0, 0.4265, 0.25]], "relaxed_in": "r²SCAN", "starting_structure": "a guess, made by putting other elements into another crystal's structure, and relaxing or resizing it with learned potentials"}, "values": {"filled_shells": {"La 5d": {"electrons_per_atom": 2.2, "centre_eV": -1.54, "lower_mark_eV": -4.8, "upper_mark_eV": -0.2}, "La 4f": {"electrons_per_atom": 0.1, "centre_eV": -1.57, "lower_mark_eV": -5.4, "upper_mark_eV": -0.1}, "Ag 4d": {"electrons_per_atom": 9.7, "centre_eV": -5.25, "lower_mark_eV": -5.7, "upper_mark_eV": -4.7}}, "states_at_the_fermi_level_per_eV_per_atom": 0.9, "mean_states_per_eV_per_atom_in_ranges_from_the_fermi_level": {"−1.5 to 0 eV": 0.65, "−0.3 to 0 eV": 0.84, "0 to 0.3 eV": 0.95, "0 to 1.5 eV": 1.34}, "shares_at_the_fermi_level_percent": {"La 5d": 71, "La 4f": 8, "Ag 4d": 2, "the rest": 19}, "states_at_the_fermi_level_per_eV_per_atom_of_its_element": {"La 5d": 1.29, "La 4f": 0.14, "Ag 4d": 0.041}}, "ground_state": {"method": "r²SCAN", "program": "our DFT code", "energy_above_hull_meV_per_atom": 10, "magnetic_order": "ferromagnetic", "kind_of_order_is_decided_in_this_method": false}, "notes_on_the_results": {"notes": ["Within 1.5 eV of the Fermi level the density of states, per eV and atom and averaged over about 0.1 eV, is highest (1.96) at the upper end of that range. Within 1.5 eV of the Fermi level it is lowest (0.15) at the lower end of that range.", "The remaining notes are on the crystal's structure and ground state.", "The crystal lies 10 meV per atom above another structure of this formula, one built by analogy with a form of LaAu, in space group Pnma.", "The magnetic order is undecided, since a rougher run with opposed spins, which are slight within the atomic spheres, ended near or below parallel spins and wasn't followed up. DFT often gives a metal weak moments that the real one lacks, so this one's may not be real."]}, "run_times": {"this_property": ["Our DFT code, r²SCAN single point with density of states (4 atoms, 567 k-points, 4,046-point k-mesh for the density of states, spin-polarised): 48 s on 16 vCPUs (Intel Xeon)."]}}